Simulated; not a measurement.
{"formula": "ScSnF7", "space_group": "P2_1/c", "property": "lattice thermal conductivity", "of": {"temperature_K": 300}, "method": {"name": "the phonons' Boltzmann equation with three-phonon, four-phonon and isotope scattering, and wave-like tunnelling between branches, on forces from r²SCAN", "program": "The DFT code, phono3py 4.13 and FourPhonon 1.3, with our own scripts for the force constants", "known_error": "In our test of r²SCAN near 300 K on 44 crystals that are bonded in three dimensions, it lay typically 13% above single crystals' measured values and 50% above polycrystals', and one in ten was off by a factor of 2."}, "notes": ["The crystal is taken as perfectly ordered, and any mixing of its elements on one kind of site, as in a solid solution, would usually lower the conductivity, and greatly if their masses differ widely.", "The conductivity is a mean over directions, for the perfect lattice as it is at 0 K, whether or not that survives to this temperature.", "The force constants were fitted to the forces in 70 randomly displaced supercells, with Born charges found by perturbation theory with r²SCAN.", "The strongest bonds set the cubic forces' share, which says little of a loosely held atom.", "The carriers' medians are weighted by the heat that each mode carries, and that of the free path needn't be the product of the other two. These medians follow whichever modes still carry the heat, so more scattering can raise them.", "Branches are counted from the lowest at each wavevector.", "The phonons' mesh has 135 wavevectors, and a listed mode's share of the heat is that of all its equivalent wavevectors together. The modes nearest Γ also stand for the longer waves that the mesh misses, so their shares, and those of the lowest frequencies, depend on the mesh.", "Tunnelling between branches is in the conductivity, and is left out of the shares of the heat and of the medians.", "An element's sites are numbered in the order in which the structure lists them.", "Wavevectors q are in the reciprocal axes of the conventional cell.", "The values leave out spin–orbit coupling.", "The remaining notes are on the crystal's structure and ground state.", "The gap of a halide in r²SCAN is typically 25 to 35% too narrow, by our tests."], "values": {"conductivity_W_per_m_K": 2.0, "conductivity_by_axis_W_per_m_K": {"a": 1.8, "b": 2.1, "c": 2.0}, "principal_conductivities_W_per_m_K": [1.8, 2.0, 2.1], "isotopically_pure_conductivity_W_per_m_K": 2.0, "conductivity_in_100_nm_grains_W_per_m_K": 1.8, "conductivity_by_axis_within_one_100_nm_grain_W_per_m_K": {"a": 1.6, "b": 1.9, "c": 1.8}, "frequency_below_which_heat_is_carried_in_100_nm_grains_cm-1": {"50%": 62, "90%": 261}, "percent_of_heat_by_the_lowest_three_branches_in_100_nm_grains": 54, "lattice_thermal_diffusivity_mm2_per_s": 0.75, "isochoric_heat_capacity_MJ_per_m3_K": 2.62, "heat_carriers": {"median_free_path_nm": 8.9, "median_speed_km_per_s": 2.7, "median_lifetime_ps": 3.2, "percent_of_heat_capacity_that_carries_half_the_heat": 0.73}, "frequency_below_which_heat_is_carried_cm-1": {"50%": 55, "90%": 234}, "percent_of_heat_by_frequency_cm-1": {"0 to 50": 46, "50 to 100": 26, "100 to 150": 11, "150 to 200": 5, "200 to 250": 3, "250 to 300": 2, "300 to 350": 1, "350 to 400": 1, "over 400": 5}, "percent_of_heat_by_branch": {"1": 28, "2": 22, "3": 10, "4": 2, "5": 2, "6": 2, "7 to 108": 34}, "modes_that_carry_the_most_heat": [{"branch": 1, "at": "q = (1/5, 1/9, 0)", "equivalent_wavevectors": 4, "frequency_cm-1": 34, "speed_km_per_s": 3.8, "lifetime_ps": 9.6, "percent_of_heat": 4.5}, {"branch": 1, "at": "q = (0, 1/9, 0)", "equivalent_wavevectors": 2, "frequency_cm-1": 20, "speed_km_per_s": 2.9, "lifetime_ps": 34, "percent_of_heat": 4.2}, {"branch": 2, "at": "q = (1/5, 0, 0)", "equivalent_wavevectors": 2, "frequency_cm-1": 25, "speed_km_per_s": 2.7, "lifetime_ps": 25, "percent_of_heat": 3.6}, {"branch": 2, "at": "q = (1/5, 1/9, 0)", "equivalent_wavevectors": 4, "frequency_cm-1": 39, "speed_km_per_s": 4.0, "lifetime_ps": 6.9, "percent_of_heat": 3.5}, {"branch": 1, "at": "q = (1/5, 1/9, −1/3)", "equivalent_wavevectors": 4, "frequency_cm-1": 33, "speed_km_per_s": 2.8, "lifetime_ps": 9.5, "percent_of_heat": 2.7}, {"branch": 2, "at": "q = (0, 1/9, 0)", "equivalent_wavevectors": 2, "frequency_cm-1": 29, "speed_km_per_s": 4.1, "lifetime_ps": 11, "percent_of_heat": 2.7}, {"branch": 2, "at": "q = (1/5, 1/9, −1/3)", "equivalent_wavevectors": 4, "frequency_cm-1": 34, "speed_km_per_s": 2.9, "lifetime_ps": 8.2, "percent_of_heat": 2.5}, {"branch": 2, "at": "q = (0, 1/9, 1/3)", "equivalent_wavevectors": 4, "frequency_cm-1": 43, "speed_km_per_s": 3.5, "lifetime_ps": 5.2, "percent_of_heat": 2.3}], "heat_capacity_weighted_anharmonic_linewidth_percent_of_frequency": 3.8, "cubic_forces_at_classical_thermal_displacements_percent_of_harmonic": 17, "four_phonon_percent_of_heat_carrying_phonons_scattering": 12, "tunnelling_percent_of_conductivity": 37}, "structure": {"cell": {"a": 8.481, "b": 5.375, "c": 11.512, "beta": 116.64}, "sites": [["Sc", "4e", 0.1828, 0.2412, 0.266], ["Sn", "4e", 0.2701, 0.7391, 0.0436], ["F", "4e", 0.0129, 0.7471, 0.9451], ["F", "4e", 0.0255, 0.5753, 0.7352], ["F", "4e", 0.254, 0.5302, 0.1801], ["F", "4e", 0.2731, 0.0211, 0.1539], ["F", "4e", 0.2647, 0.0735, 0.4502], ["F", "4e", 0.2942, 0.546, 0.4152], ["F", "4e", 0.4732, 0.2148, 0.3615]], "relaxed_in": "r²SCAN", "starting_structure": "a guess, made by putting other elements into another crystal's structure, and relaxing or resizing it with learned potentials"}, "ground_state": {"method": "r²SCAN", "program": "dft", "energy_above_hull_meV_per_atom": 0, "magnetic_order": "none"}, "notes_on_the_results": {"notes": ["The direction of the lowest principal value lies 3° from the normal to b and c.", "The conductivity would be 9% higher without four-phonon scattering, and unchanged in the relaxation-time approximation.", "Our own correction for the longest sound waves, which phono3py's mesh samples poorly, gives 10% of the conductivity.", "The grains' walls are taken to scatter every phonon. The conductivity in grains includes 0.74 W/(m K) of tunnelling, which was calculated again with the walls' scattering added to the modes' widths. The values by axis within one grain include tunnelling.", "Tunnelling isn't calculated again for the mean values without four-phonon scattering and with one isotope of each element, but is held at 0.74 W/(m K).", "By the fitted force constants, the lowest optical mode at Γ is 62 cm⁻¹, with 89% of its kinetic energy on F (35% on F5 and 26% on F7); and the lowest mode of the waves that double the cell, at q = (1/2, 0, 0), is 49 cm⁻¹, moving the atoms mostly along b, with 44% of its kinetic energy on F, 40% on Sn and 16% on Sc. A mode can be low because its atoms are heavy, so these shares needn't show which atom is held most loosely.", "A separate calculation of its harmonic spectrum, by frozen waves, found no imaginary mode at its own wavevectors."]}, "run_times": {"this_property": ["Drawing of randomly displaced supercells: 4 s on 4 vCPUs (AMD EPYC).", "r²SCAN single point, 74 runs: from 9 s (180 atoms, 1 k-point) to 59 s (180 atoms, 6 k-points) on 16 vCPUs, summing to 28 min.", "r²SCAN DFPT permittivity and Born charges with their ground state (36 atoms, 24 k-points, further k-points of its own for the field's response): 22 s on 16 vCPUs (AMD EPYC).", "phono3py and FourPhonon, phonon Boltzmann transport with three-phonon scattering and randomly sampled four-phonon processes, after a fit of force constants to given forces (36 atoms, 135 three-phonon q-points): 15 min on 16 vCPUs (AMD EPYC).", "Together these used 12 vCPU-hours."]}}